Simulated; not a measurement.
{"property": "cleavage with guests", "host": "AlN", "host_structure": "wurtzite", "plane": "(1 0 -1 0)", "guest": "Ge on Al sites", "coverage": "1.62 per nm², which is 1 in 4 of the plane's own cells", "series": ["The cleavage of wurtzite AlN on (1 0 -1 0), with guests on Al sites, 1 in 4 cells", "The cleavage of wurtzite AlN on (1 0 -1 0), with Ge on Al sites"], "definition": "The guests lie in an ordered sheet at the cut. The work of separation is the energy to part the crystal at a cut, per unit area, and so is the sum of the two new faces' energies. The rigid one moves the two sides apart with no atom relaxed, and the traction is its slope with the opening. The relaxed work's change for each guest is the guest's energy on the new face less that in the crystal, which is the segregation energy in Rice and Wang's theory of embrittlement. A negative one weakens the crystal. The number of guests is fixed, as in a fast fracture, and every cell is neutral. The relaxed work takes them from their lowest form in the crystal to their lowest on a face, and the rigid one parts the crystal as it has relaxed around them. The rigid values are those of one cut. The cut one layer further along, or one that leaves the guests on the other half, can be weaker. Other defects of the same atoms in the crystal, such as an interstitial guest beside a vacancy, weren't searched, and may be lower. The z axis is the plane's normal, so a slab's upper face is (1 0 -1 0).", "method": "r²SCAN in VASP 6.6.1 (a patched build), on 64 sites that are 10.8 Å thick, in a cell of 7.96 × 7.96 Å at 77°, with about 12.5 Å of vacuum once they're apart. The learned potential PET-MAD ranked the plane's cuts, of which r²SCAN's lowest was taken, and searched the clean faces for a reconstruction in this cell. It then relaxed the guest from the faces' outermost Al sites, and from each sort of Al site in the crystal, in 87 relaxations. r²SCAN relaxed the lowest forms, and every value and structure here is DFT's. In the crystal the plane's lattice and the cell's lean were held, and its height relaxed on the coarser mesh, so the traction at no opening isn't quite zero. Moments were tried with the guest in the crystal and on a face. Proposed forms in which a layer peels off were left out, since in a metastable crystal they begin another phase. So were clean faces on which the search's heat or hard shakes had put an atom on another element's site, or sunk one metal below another, which takes diffusion. The slab's middle, with 16 of its atoms, was held as in the crystal. The rest was relaxed on 8 k-points, and the energy is on 25 k-points, with Gaussian smearing of 0.1 eV and, where its faces differ, a dipole correction. A relaxation had that only if the slab has a gap and its two vacuum levels differ by over 1 eV. The closed cell has the same points in the plane, and its cut was opened by lengthening its third vector, with fewer points along that as it opens. All values are from plane waves to 600 eV and the PAW datasets Al, N_GW_new and Ge_d_GW. Stresses were corrected for the basis's Pulay stress. Moments, parallel on each face, were tried on the atoms that lose bonds, in the rigid cut and in any low slab with a gap under 0.6 eV. A magnetic state is given if it's over 4 meV lower, so where moments are just setting in, a traction can be too high by a few per cent of the peak. PBEsol and r²SCAN+rVV10 repeated the key energies, and the traction at r²SCAN's peak, as single points on its structures, strained to their own lattices, but for r²SCAN+rVV10, which is on r²SCAN's. HSE06 repeated the relaxed work on the unstrained structures and 4 k-points, with r²SCAN's change to the finer mesh added. The other functionals had the starting moments of r²SCAN's magnetic states, and tried no others. Bader's charges are from critic2. Neighbours are listed out to 2.30 Å, or to 1.22 times the nearest one's distance if that is more, and gaps are those on the k-mesh. There is no spin–orbit coupling, zero-point motion or temperature.", "known_errors": "Values of this sort haven't been checked against measurements. In a few tests, a finer k-mesh, a thicker slab or single points in a second code, our DFT code, moved a guest's change in the relaxed work by about 0.01 eV, or under 1% of its cell's work. A harder search of 9 random cases moved none by over 0.01 eV. Those forms are included, but a face, or a guest on a site, may have a lower one too. The changes in the rigid work and the traction depend far more on the guest's form, and on how it lies to the cut: with N in AlN, two equally low forms give the first as 0.0 and −1.0 eV. ", "doubts": ["Some of these results are doubtful; see the notes after them."], "change_in_the_relaxed_work_eV_per_guest": {"r2SCAN": -2.93, "PBEsol": -2.72, "r2SCAN+rVV10": -2.93, "HSE06": -2.91}, "agreement_on_that_change": "The methods agree on the sign. They span 0.21 eV, or 7% of their mean size.", "change_in_the_relaxed_work_percent": {"r2SCAN": -15.7, "PBEsol": -15.0, "r2SCAN+rVV10": -14.5, "HSE06": -16.2}, "change_in_the_rigid_work_eV_per_guest": {"r2SCAN": -2.83, "PBEsol": -2.49, "r2SCAN+rVV10": -2.79}, "change_in_the_peak_traction_percent": {"r2SCAN": -12.5, "PBEsol": -11.3, "r2SCAN+rVV10": -12.1}, "agreement_on_the_traction's_change": "The methods agree on the sign. They span 1.2 percentage points, or 10% of their mean size.", "relaxed_work_of_separation_J_per_m2": {"with_guests": {"r2SCAN": 4.08, "PBEsol": 3.99, "r2SCAN+rVV10": 4.48, "HSE06": 3.92}, "clean": {"r2SCAN": 4.84, "PBEsol": 4.69, "r2SCAN+rVV10": 5.24, "HSE06": 4.67}}, "peak_traction_GPa": {"with_guests": {"r2SCAN": 39.0, "PBEsol": 37.3, "r2SCAN+rVV10": 39.9}, "clean": {"r2SCAN": 44.5, "PBEsol": 42.1, "r2SCAN+rVV10": 45.3}}, "cut": {"bonds_broken_in_the_cell": "8 Al–N of 1.89 Å", "outermost_atoms": "4 Al + 4 N on both faces", "gap_between_its_atomic_planes_ang": 1.79}, "perfect_crystal_r2SCAN": {"space_group": "P6_3mc (186)", "conventional_cell_to_which_the_indices_refer": {"a_ang": 3.105, "c_ang": 4.975, "gamma": 120.0}, "gap_eV": 4.93, "atoms": [{"element": "Al", "neighbours_ang": "3 N at 1.887, 1 N at 1.899", "bader_charge_e": 2.41}, {"element": "N", "neighbours_ang": "3 Al at 1.887, 1 Al at 1.899", "bader_charge_e": -2.41}]}, "guest_in_the_crystal_r2SCAN": {"distance_from_the_cut's_middle_ang": 0.82, "neighbours_ang": "1 N at 1.977, 1 N at 1.997, 2 N at 2.013", "bader_charge_e": 1.48, "moment_muB": 0.21, "expansion_along_the_normal_ang": 0.04, "gap_eV": 0.65, "starts_on_the_coarser_mesh": [{"start": "one of the search's", "energy_eV": 0.16, "distance_from_the_cut's_middle_ang": 0.89, "neighbours_ang": "2 N at 2.000, 2 N at 2.023"}, {"start": "a trial of moments on every atom", "energy_eV": 0.03, "distance_from_the_cut's_middle_ang": 0.85, "neighbours_ang": "2 N at 1.978, 2 N at 2.074", "moment_muB": 0.24}, {"start": "a shake of the best", "ended": "as the one given"}], "structure": {"cell_ang": [[6.21, -4.975, 0.0], [6.21, 4.975, 0.0], [0.0, 0.0, 10.794]], "atoms_ang": ["Al -0.014 -0.019 0.904", "N -0.008 -1.907 0.903", "Al 1.547 -2.467 1.808", "N 1.557 -4.356 1.801", "Al 1.546 0.019 3.594", "N 1.550 -1.880 3.603", "Al 3.096 -2.474 4.512", "N 3.098 -4.372 4.490", "Al 3.112 0.010 6.289", "N 3.122 -1.885 6.310", "Al 4.682 -2.486 7.197", "N 4.653 -4.382 7.188", "Al 4.686 0.018 8.999", "N 4.734 -1.908 9.025", "N 6.178 -4.539 9.862", "Al 3.088 0.020 0.894", "N 3.091 -1.879 0.901", "Al 4.616 -2.465 1.835", "N 4.652 -4.366 1.793", "Al 4.647 0.015 3.588", "N 4.636 -1.883 3.619", "Al 6.205 -2.472 4.482", "N 6.203 -4.371 4.494", "Al 6.213 0.010 6.278", "N 6.216 -1.890 6.277", "Al 7.784 -2.474 7.135", "N 7.765 -4.376 7.189", "Al 7.776 0.069 8.963", "N 7.852 -1.802 8.868", "Al 9.296 -2.492 9.883", "N 9.315 -4.397 9.880", "Al 6.191 0.078 0.919", "N 6.146 -1.788 1.030", "Al 7.744 -2.470 1.779", "N 7.740 -4.375 1.793", "Al 7.758 0.011 3.587", "N 7.763 -1.889 3.586", "Al 9.318 -2.476 4.473", "N 9.309 -4.374 4.494", "Al 9.314 0.008 6.279", "N 9.336 -1.892 6.257", "Al 10.870 -2.493 7.180", "N 10.875 -4.393 7.193", "Al 10.830 -0.043 8.963", "N 10.857 -1.932 8.976", "Al 12.425 -2.460 9.886", "N 12.436 -4.363 9.897", "Al 9.306 0.022 0.889", "N 9.300 -1.872 0.881", "Al 10.844 -2.460 1.794", "N 10.831 -4.343 1.802", "Al 10.861 0.020 3.592", "N 10.867 -1.876 3.584", "Al 12.413 -2.473 4.489", "N 12.412 -4.373 4.484", "Al 12.417 0.011 6.288", "N 12.422 -1.886 6.288", "Al 13.979 -2.473 7.179", "N 13.972 -4.356 7.161", "Al 13.987 -0.030 8.972", "N 14.005 -1.916 8.982", "Al 15.554 -2.480 9.907", "N 15.536 -4.366 9.889", "Ge 6.355 -2.533 9.969"]}}, "guest_on_a_face_r2SCAN": {"face": "upper", "height_over_the_host's_outermost_atom_ang": 0.16, "neighbours_ang": "1 N at 1.813, 2 N at 1.951", "bader_charge_e": 1.44, "moment_muB": 0.29, "slab_gap_eV": 1.35, "ionisation_energy_of_the_highest_filled_level_which_may_be_a_surface_state_eV": {"upper_face": 5.14, "lower_face": 5.09}, "moment_muB_per_cell": 1.0, "starts_on_the_coarser_mesh": [{"start": "one of the search's", "energy_eV": 1.57, "face": "upper", "height_over_the_host's_outermost_atom_ang": -0.73, "neighbours_ang": "2 N at 1.790, 1 N at 1.912, 1 N at 1.946"}, {"start": "one of the search's", "energy_eV": 0.32, "face": "upper", "height_over_the_host's_outermost_atom_ang": 0.18, "neighbours_ang": "1 N at 1.819, 2 N at 1.964"}, {"start": "a trial of moments", "energy_eV": 1.24, "face": "upper", "height_over_the_host's_outermost_atom_ang": -0.75, "neighbours_ang": "2 N at 1.788, 1 N at 1.915, 1 N at 1.946", "moment_muB": 0.0}, {"start": "a trial of moments", "ended": "as the one given"}, {"start": "a shake of the best", "energy_eV": 0.0}], "structure": {"cell_ang": [[6.21, -4.975, 0.0], [6.21, 4.975, 0.0], [0.0, 0.0, 21.5]], "atoms_ang": ["Al 0.000 0.864 6.569", "N 0.000 -2.383 6.315", "Al 1.552 -1.792 7.030", "N 1.552 -4.876 7.105", "Al 1.552 -0.028 9.019", "N 1.552 -1.898 8.989", "Al 3.104 -2.476 9.835", "N 3.104 -4.375 9.835", "Al 3.104 0.011 11.628", "N 3.104 -1.887 11.628", "Al 4.673 -2.490 12.492", "N 4.656 -4.376 12.494", "Al 4.664 0.046 14.389", "N 4.668 -1.861 14.321", "N 6.209 -4.341 15.070", "Al 3.104 0.864 6.570", "N 3.104 -2.384 6.314", "Al 4.657 -1.792 7.030", "N 4.657 -4.876 7.106", "Al 4.657 -0.029 9.019", "N 4.657 -1.899 8.987", "Al 6.209 -2.476 9.835", "N 6.209 -4.375 9.835", "Al 6.209 0.011 11.628", "N 6.209 -1.887 11.628", "Al 7.746 -2.490 12.492", "N 7.763 -4.376 12.494", "Al 7.755 0.046 14.389", "N 7.750 -1.861 14.321", "Al 9.317 -2.587 14.958", "N 9.317 -4.337 15.143", "Al 6.209 0.864 6.569", "N 6.209 -2.384 6.314", "Al 7.762 -1.792 7.030", "N 7.762 -4.876 7.106", "Al 7.762 -0.029 9.019", "N 7.762 -1.899 8.987", "Al 9.314 -2.476 9.835", "N 9.314 -4.375 9.835", "Al 9.314 0.011 11.628", "N 9.314 -1.887 11.628", "Al 10.864 -2.493 12.477", "N 10.866 -4.380 12.505", "Al 10.841 0.055 14.348", "N 10.863 -1.840 14.314", "Al 12.419 -2.579 14.940", "N 12.419 -4.321 15.133", "Al 9.314 0.864 6.570", "N 9.314 -2.384 6.314", "Al 10.866 -1.792 7.030", "N 10.867 -4.876 7.105", "Al 10.866 -0.028 9.019", "N 10.867 -1.898 8.989", "Al 12.419 -2.476 9.835", "N 12.419 -4.375 9.835", "Al 12.419 0.011 11.628", "N 12.419 -1.887 11.628", "Al 13.974 -2.493 12.477", "N 13.972 -4.380 12.505", "Al 13.996 0.055 14.348", "N 13.975 -1.840 14.314", "Al 15.521 -2.587 14.958", "N 15.521 -4.337 15.143", "Ge 6.209 -2.543 15.304"]}}, "clean_slab_r2SCAN": {"slab_gap_eV": 3.51, "ionisation_energy_of_the_highest_filled_level_which_may_be_a_surface_state_eV": 5.92, "largest_move_from_the_crystal's_sites_ang": 0.91}, "rigid_opening_with_guests_r2SCAN": {"columns": ["opening_ang", "energy_J_per_m2", "traction_GPa", "gap_eV", "largest_moment_muB"], "rows": ["0 | 0.0 | 0.03 | 0.65 | 0.21", "0.25 | 0.51 | 33.4 | 0.72 | 0.24", "0.45 | 1.252 | 39.0 | 0.82 | 0.26", "0.65 | 2.021 | 37.2 | 0.88 | 0.27", "0.9 | 2.878 | 31.0 | 0.92 | 0.28", "1.4 | 4.074 | 17.3 | 0.92 | 0.28", "2.2 | 4.895 | 5.42 | 0.93 | 0.27", "apart | 5.27 | – | 0.98 | 0.25"]}, "rigid_opening_clean_r2SCAN": {"columns": ["opening_ang", "energy_J_per_m2", "traction_GPa", "gap_eV"], "rows": ["0 | 0.0 | 0.0 | 4.93", "0.25 | 0.578 | 38.1 | 4.64", "0.45 | 1.426 | 44.5 | 4.35", "0.65 | 2.302 | 42.3 | 4.01", "0.9 | 3.273 | 35.0 | 3.47", "1.4 | 4.626 | 19.7 | 2.49", "2.2 | 5.569 | 6.28 | 1.83", "apart | 6.005 | – | 1.73"]}, "notes_on_the_results": {"doubts": ["The clean slab's relaxation reaches its held middle, whose bonds changed by up to 1.4% and whose forces reach 0.5 eV/Å. So a thicker slab may give a lower work."]}, "run_times": ["r²SCAN relaxation of the crystal, in VASP (4 atoms): 196 s on 16 vCPUs (AMD EPYC).", "a search of cuts and their faces on the learned potential PET-MAD (16 atoms): 125 s on 16 vCPUs (AMD EPYC).", "r²SCAN relaxation of a slab, in VASP, 2 runs (16 atoms): 266 to 466 s each on 16 vCPUs (AMD EPYC).", "r²SCAN relaxation of a slab, from a shake, in VASP (16 atoms): 495 s on 16 vCPUs (AMD EPYC).", "a search of faces in a wider cell on the learned potential PET-MAD (64 atoms): 728 s on 16 vCPUs (AMD EPYC).", "r²SCAN relaxation of a slab, in VASP, 5 runs (64 atoms): 514 to 2,382 s each on 32 vCPUs (AMD EPYC, Intel Xeon).", "r²SCAN relaxation of a slab, from a shake, in VASP, 2 runs (64 atoms): 3,072 to 3,745 s each on 32 vCPUs (AMD EPYC, Intel Xeon).", "a search of a guest's sites on the learned potential PET-MAD (64 atoms): 414 s on 16 vCPUs (AMD EPYC).", "r²SCAN single point of the closed cell, in VASP, 5 runs (64 atoms): 88 to 2,381 s each on 32 vCPUs (AMD EPYC, Intel Xeon).", "r²SCAN single point of a slab, in VASP, 6 runs (64 atoms): 296 to 6,636 s each on 32 vCPUs (AMD EPYC, Intel Xeon).", "r²SCAN single point of a partly opened cut, in VASP, 12 runs (64 atoms): 334 to 5,354 s each on 32 vCPUs (AMD EPYC, Intel Xeon).", "PBEsol relaxation of the crystal, in VASP (4 atoms): 38 s on 16 vCPUs (AMD EPYC).", "PBEsol single point of the closed cell, in VASP, 2 runs (64 atoms): 258 to 1,528 s each on 32 vCPUs (AMD EPYC).", "PBEsol single point of a slab, in VASP, 4 runs (64 atoms): 474 to 2,332 s each on 32 vCPUs (AMD EPYC).", "PBEsol single point of a partly opened cut, in VASP, 2 runs (64 atoms): 343 to 1,629 s each on 32 vCPUs (AMD EPYC, Intel Xeon).", "r²SCAN+rVV10 single point of the closed cell, in VASP, 2 runs (64 atoms): 637 to 1,073 s each on 32 vCPUs (AMD EPYC).", "r²SCAN+rVV10 single point of a slab, in VASP, 4 runs (64 atoms): 865 to 4,753 s each on 32 vCPUs (AMD EPYC, Intel Xeon).", "r²SCAN+rVV10 single point of a partly opened cut, in VASP, 2 runs (64 atoms): 528 to 2,213 s each on 32 vCPUs (AMD EPYC).", "HSE06 single point of the closed cell, in VASP, 2 runs (64 atoms): 988 to 2,748 s each on 32 vCPUs (AMD EPYC).", "HSE06 single point of a slab, in VASP, 2 runs (64 atoms): 2,573 to 5,074 s each on 32 vCPUs (AMD EPYC, Intel Xeon).", "r²SCAN relaxation of the crystal with its guest, in VASP, 2 runs (64 atoms): 1,191 to 3,216 s each on 32 vCPUs (AMD EPYC).", "r²SCAN relaxation of the crystal with its guest, from a shake, in VASP (64 atoms): 5,446 s on 32 vCPUs (Intel Xeon)."]}